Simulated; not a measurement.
{"formula": "W7Mn", "space_group": "R-3m", "property": "altermagnetism and spin splitting", "method": {"name": "r²SCAN", "program": "dft", "known_error": "Its classing of a given order agreed with a second analysis for all 137 antiferromagnets in our tests, so it is as sure as the calculated order and structure."}, "notes": ["The values leave out spin–orbit coupling.", "The remaining notes are on the crystal's structure and ground state.", "r²SCAN can give a metal moments that are too large, or that the real one lacks, and can choose the wrong order."], "values": {"is_altermagnet": false, "largest_spin_moment_within_a_sphere_μB": 3.02}, "structure": {"cell": {"a": 8.899, "c": 10.901}, "sites": [["W", "6c", 0, 0, 0.1257], ["W", "18h", 0.1666, 0.8334, 0.9585], ["W", "18h", 0.1671, 0.8329, 0.2082], ["Mn", "6c", 0, 0, 0.3731]], "relaxed_in": "r²SCAN", "starting_structure": "a guess, made by putting other elements into a known structure and scaling its cell"}, "ground_state": {"method": "r²SCAN", "program": "dft", "energy_above_hull_meV_per_atom": 82, "magnetic_order": "antiferromagnetic"}, "notes_on_the_results": {"notes": ["In the calculated order, spins are parallel out to 2.77 Å, and opposed in all of the Mn–Mn pairs at 5.21 Å and in all at 6.29 Å. The real crystal's pattern can be another.", "It isn't an altermagnet, since a translation takes one spin's atoms to the other's, which makes the two spins' bands the same at every k-point. None of the orders that were searched is one."]}}